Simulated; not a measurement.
{"property": "ideal shear strength", "host": "Pd2Si", "host_structure": "Fe2P-type", "load": "shear on (0 1 -1 0) along [0 0 0 1]", "series": ["Ideal strengths of Fe2P-type Pd2Si", "The ideal strength of Fe2P-type crystals in shear on (0 1 -1 0) along [0 0 0 1]"], "definition": "The crystal's (0 1 -1 0) planes, whose normal is z, are sheared evenly towards [0 0 0 1], which is x, with its atoms and the other five stresses relaxed. The ideal strength is the first peak of the true stress against the engineering strain, along a path that keeps the cell's periodicity and the symmetry that the load leaves. It is an upper bound for a crystal with no defects, and real ones usually fail far below it.", "method": "r²SCAN, PBEsol and RPBE each relaxed the crystal and followed its own path, in VASP 6.6.1 (a patched build), in a cell of 9 atoms with 1,024 k-points and Methfessel–Paxton smearing of 0.2 eV. All values are from plane waves to 600 eV and the PAW datasets Pd_sv_GW and Si. Stresses were corrected for the basis's Pulay stress. An optimiser of ours relaxed whatever the load's symmetry leaves free, until what was left should change the stress by about 1% or 0.02 GPa, though a point, even the peak, can be some 6% high where the crystal is about to give way. The highest point was then nudged, within that symmetry, and relaxed again more tightly. A fall of under 2% or 0.12 GPa isn't counted as a peak. The peak is the highest calculated point, so its strain can be off by half a step, and its stress can be about 2% low. The runs had no spin, and at the highest stress a start from parallel moments found no lower state. r²SCAN's path was tested near its highest stress, and further back if it was unstable there. The test took the phonons by finite displacements (Phonopy), at Γ alone, and long waves in every direction from the elastic constants under that stress. It misses instabilities at other wavevectors, and any that has healed by that strain. Wavevectors are in the conventional cell's reciprocal vectors. A long wave's stiffness isn't given where a phonon at Γ is imaginary. There is no spin–orbit coupling, zero-point motion or temperature.", "known_errors": "On the cases calculated so far, the main method missed its check against published measurements, most of them taken from abstracts or at second hand: a crystal's lowest limit in shear differed from the stress at an indenter's first pop-in by 38% (1.9 GPa) at the median of 22 crystals, and was the higher in 12, and the order was right in 83% of the pairs whose measurements differ by over 30%. In a sample of cases, a finer k-mesh with less smearing moved most peaks by under 1%, but several metals' by up to 7%. Where a curve pauses, the mesh can also decide whether that pause counts as the first peak, and so change the value severalfold. Single points in a second code, our DFT code, on the same structures gave most peak stresses within 2%, and all over 1 GPa within 6%. A metal's first slope is less certain than its peak. ", "peak_stress_GPa": {"r2SCAN": 12.9, "PBEsol": 13.5, "RPBE": 11.5}, "agreement": "The methods span 2 GPa, or 16% of their mean size.", "strain_at_the_peak_percent": {"r2SCAN": 16.7, "PBEsol": 15.8, "RPBE": 16.7}, "how_the_path_ends": {"r2SCAN, PBEsol and RPBE": "The stress passes through a smooth peak."}, "earlier_instability": "In r²SCAN the path becomes unstable at very roughly 8.1% strain and 7.87 GPa, which is 61% of its highest stress, by a long elastic wave that runs along about (-0.1, 0, 1) in x, y and z and moves the atoms along (0, 1, 0). The tests place it only between 6.95 and 9.88 GPa. Beyond that the crystal would leave this path. It may fail there, or turn into a less symmetric form that carries more, which wasn't followed.", "peak_stress_over_modulus_under_this_load_r2SCAN": 0.125, "unstrained_crystal": {"space_group": "P-62m (189)", "conventional_cell_to_which_the_indices_refer": {"r2SCAN": {"a_ang": 6.476, "c_ang": 3.498, "gamma": 120.0}, "PBEsol": {"a_ang": 6.469, "c_ang": 3.449, "gamma": 120.0}, "RPBE": {"a_ang": 6.57, "c_ang": 3.543, "gamma": 120.0}}, "modulus_under_this_load_from_the_elastic_constants_r2SCAN_GPa": 104, "the_same_from_a_parabola_through_the_path's_first_three_points_r2SCAN_GPa": 104, "structure_r2SCAN": {"cell_ang": [[0.0, 6.476, 0.0], [0.0, -3.238, 5.609], [3.498, 0.0, 0.0]], "atoms_ang": ["Pd 0.000 1.715 0.000", "Pd 0.000 -0.858 1.485", "Pd 0.000 2.381 4.123", "Pd 1.749 3.929 0.000", "Pd 1.749 -1.964 3.402", "Pd 1.749 1.274 2.206", "Si 0.000 0.000 3.739", "Si 0.000 3.238 1.870", "Si 1.749 0.000 0.000"]}}, "path_r2SCAN": {"columns": ["strain_percent", "stress_GPa", "energy_meV_per_atom", "volume_change_percent", "strain_along_z_percent", "the_Pd–Pd_bond_that_stretches_most_ang"], "rows": ["0.0 | 0.0 | 0.0 | 0.0 | 0.0 | 2.821", "1.4 | 1.45 | 0.9 | 0.0 | 0.0 | 2.839", "3.5 | 3.58 | 5.6 | 0.1 | 0.2 | 2.87", "7.0 | 6.95 | 22.0 | 0.4 | 0.8 | 2.926", "10.5 | 9.88 | 48.3 | 0.8 | 1.9 | 2.99", "14.0 | 12.2 | 82.8 | 1.5 | 3.4 | 3.074", "15.8 | 12.8 | 103.1 | 1.9 | 4.7 | 3.147", "16.7 | 12.9 | 114.3 | 2.1 | 5.5 | 3.195", "17.5 | 12.8 | 125.8 | 2.3 | 6.5 | 3.242", "17.9 | 11.5 | 127.4 | 2.9 | 6.4 | 3.374", "18.4 | 10.5 | 130.2 | 3.2 | 6.5 | 3.458", "19.2 | 7.93 | 134.9 | 4.2 | 6.9 | 3.618", "21.0 | 4.62 | 139.4 | 5.4 | 7.1 | 3.836"]}, "tests_of_stability_r2SCAN": {"columns": ["strain_percent", "lowest_phonon", "stiffness_of_the_softest_long_wave_GPa"], "rows": ["7.0 | 0.98 THz at Γ | 17.9", "10.5 | 0.70 THz at Γ | -39.3", "15.8 | 0.42i THz at Γ | –"]}, "path_PBEsol_strain_percent_and_stress_GPa": "0.0 0.0; 1.4 1.53; 3.5 3.78; 7.0 7.35; 10.5 10.4; 14.0 12.9; 15.8 13.5; 17.5 13.0", "path_RPBE_strain_percent_and_stress_GPa": "0.0 0.0; 1.4 1.26; 3.5 3.12; 7.0 6.07; 10.5 8.62; 14.0 10.6; 15.8 11.3; 16.7 11.5; 17.5 11.3; 17.9 10.9; 18.4 9.55; 19.2 7.08; 21.0 4.35", "at_the_highest_stress_r2SCAN": {"space_group": "C2 (5)", "stresses_xx_yy_zz_yz_xz_xy_GPa_tension_positive": [-0.01, 0.0, -0.01, 0.0, 12.9, 0.0], "bonds_in_the_cell_with_their_lengths_unstrained_and_here_ang": ["2 Pd–Pd: 2.82 to 3.19", "2 Pd–Si: 2.65 to 2.96", "2 Pd–Si: 2.65 to 2.92", "2 Pd–Pd: 2.85 to 3.04", "2 Pd–Si: 2.45 to 2.60", "2 Pd–Si: 2.41 to 2.54", "2 Pd–Pd: 2.85 to 2.96", "12 more sets", "2 Pd–Si: 2.65 to 2.53", "2 Pd–Pd: 2.85 to 2.70", "2 Pd–Pd: 2.82 to 2.66"], "structure": {"cell_ang": [[0.0, 6.46, 0.0], [0.934, -3.23, 5.919], [3.392, 0.0, 0.0]], "atoms_ang": ["Pd 0.000 1.735 0.000", "Pd 0.189 -0.859 1.562", "Pd 0.745 2.371 4.357", "Pd 1.696 3.930 0.000", "Pd 2.346 -1.931 3.661", "Pd 1.981 1.298 2.258", "Si 0.632 -0.047 3.925", "Si 0.302 3.183 1.994", "Si 1.696 0.009 0.000"]}}, "run_times": ["r²SCAN relaxation of the crystal, in VASP (9 atoms): 1,000 s on 32 vCPUs (Intel Xeon).", "r²SCAN relaxations along the path, in VASP, 8 runs (9 atoms): 1,343 to 5,654 s each on 32 vCPUs (AMD EPYC, Intel Xeon).", "r²SCAN single point at the peak, and a trial of moments, in VASP (9 atoms): 957 s on 32 vCPUs (Intel Xeon).", "r²SCAN phonons and stiffness of the unstrained crystal, in VASP (18 atoms): 6,160 s on 32 vCPUs (Intel Xeon).", "r²SCAN phonons and stiffness of the strained crystal, in VASP, 3 runs (9 atoms): 7,537 to 10,078 s each on 32 vCPUs (AMD EPYC, Intel Xeon).", "PBEsol relaxation of the crystal, in VASP (9 atoms): 228 s on 32 vCPUs (Intel Xeon).", "PBEsol relaxations along the path, in VASP, 3 runs (9 atoms): 1,105 to 1,701 s each on 32 vCPUs (AMD EPYC).", "RPBE relaxation of the crystal, in VASP (9 atoms): 246 s on 32 vCPUs (Intel Xeon).", "RPBE relaxations along the path, in VASP, 6 runs (9 atoms): 1,210 to 4,011 s each on 32 vCPUs (AMD EPYC, Intel Xeon)."]}